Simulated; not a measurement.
{"formula": "Y2SiS5", "space_group": "P2_1/c", "property": "Bader charges", "method": {"name": "r²SCAN, with Bader's analysis of the density", "program": "our DFT code", "known_error": "In our tests on over 100 crystals, our DFT code's and VASP's mean charges of an element differed by 0.01 e in the median, and by about 0.3 e at most, in perchlorates, where our DFT code's match a calculation with all the electrons."}, "notes": ["Sites are numbered by element in the order of the structure's list, and are given only where an element's atoms differ by 0.05 e or more.", "A Bader charge is not an oxidation state: in a salt it's usually smaller, and in an alloy it also counts how the atoms share the space.", "Our own script averages the atoms' charges, and gives any maximum of the density on a bond between two like atoms of a non-metal or metalloid to those atoms.", "The remaining notes are on the crystal's structure and ground state.", "The gap in r²SCAN is typically 20 to 30% too narrow, by our tests."], "values": {"mean_charges_e": {"Y": 2.06, "Si": 2.72, "S": -1.37}, "charges_of_unlike_sites_e": {"S1": -1.42, "S2": -1.27, "S3": -1.37, "S4": -1.4, "S5": -1.38}, "mean_basin_volumes_Å3": {"Y": 14.8, "Si": 5.5, "S": 26.8}}, "structure": {"cell": {"a": 7.377, "b": 12.224, "c": 7.635, "beta": 101.42}, "sites": [["Y", "4e", 0.1607, 0.1663, 0.1316], ["Y", "4e", 0.238, 0.5922, 0.042], ["Si", "4e", 0.3346, 0.6158, 0.594], ["S", "4e", 0.1317, 0.7061, 0.6985], ["S", "4e", 0.1342, 0.1204, 0.499], ["S", "4e", 0.1686, 0.5288, 0.3805], ["S", "4e", 0.4197, 0.008, 0.2831], ["S", "4e", 0.4652, 0.2292, 0.9498]], "relaxed_in": "r²SCAN", "starting_structure": "a guess, made by putting other elements into another crystal's structure, and relaxing or resizing it with learned potentials"}, "ground_state": {"method": "r²SCAN", "program": "our DFT code", "energy_above_hull_meV_per_atom": 34, "magnetic_order": "none"}, "run_times": {"this_property": ["Our DFT code, r²SCAN single point with Bader charges (32 atoms, 60 k-points): 19 s on 16 vCPUs (AMD EPYC)."]}}